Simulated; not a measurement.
{"material": "P-4m2 InGaAs₂(100) [zincblende (110)] on P-1 Te₃SeO₈(001)", "family": "junctions of semiconductors and insulators", "design": {"substrate": "Te3SeO8", "film": "InGaAs2", "fit": 1}, "method": "One abrupt interface between two stoichiometric slabs in vacuum, at 0 K, with the film strained to the substrate. Indices are on the axes of each space group's standard setting. Each crystal was relaxed beforehand in r²SCAN+rVV10 in VASP. The learned potential PET-MAD ranked its faces and endings, and with D3 chose the arrangement, and but for magnetic metals and some other magnets set the film's thinning and inner displacements and each slab's far face, which DFT holds as they are. r²SCAN+rVV10 in our DFT code (PAW, 480 eV, dipole correction) relaxed up to 6 Å on each side of the interface, and the same atoms of each slab alone, for up to three pairs of endings. The values are those of the pair with the highest work of separation less the cost of its two cuts, which is the potential's less what the bare slabs gain in DFT. Band edges are those of the unstrained bulk crystals in HSE06, plus any spin–orbit shift from r²SCAN in VASP, lined up by the atoms' potentials in each slab's middle, and followed to the interface along any field there.", "check_against_measurements": {"summary": "The valence offsets were compared with published measurements on 103 pairs, whatever face was measured, and the conduction offsets on 40, many of them derived from measured gaps. They were 0.91 and 0.93 eV off (root mean square). Half of the valence offsets were within 0.38 eV, but 19 missed by over 1 eV, and the worst by 3.9 eV. Sorted afterwards, those with a face that is said to be made neutral by a partly filled plane, or with a warning of a field, did no better than predicting no change, and those with a gap of over 6 eV were about 1.2 eV off. The work and the dipole are unchecked. About a fifth of the library was added after this comparison: most of its magnets, ordered alloys and semimetals, every crystal of over 24 atoms, and those with Pr, Nd or a noble gas.", "properties": {"valence offset": {"bar": "missed, with a mean error in a change of 0.92 eV, against a bar of 0.35 and 1.76 for predicting no change", "least_change_taken_as_resolved": "0.95 eV"}, "conduction offset": {"bar": "missed, with a mean error in a change of 0.70 eV, against a bar of 0.35 and 1.42 for predicting no change", "least_change_taken_as_resolved": "0.95 eV"}}}, "warnings": ["Under this face, InGaAs₂'s ordered cell has planes with unlike shares of In and Ga, where a random alloy's are alike. So its bare levels and the values belong to this ordering and ending, and needn't be the alloy's.", "InGaAs₂ is a small ordered cell, which stands for a crystal whose mixed atoms are usually disordered. Its gap and band edges may differ from a random one's by a few tenths of an eV.", "Nothing tests how far the two crystals would react in time, or whether this interface could be grown. Other faces, endings or oxygen contents can give very different values."], "caution": "Some of these results are doubtful; see the notes after them.", "substrate": {"formula": "Te3SeO8", "space_group": "P-1", "lattice_lengths_A": [4.82, 6.884, 11.48], "face": "(001)", "cells_in_the_ending": 1, "outer_planes_before_relaxing": "SeO, O at 0.8 Å, TeO₂ at 1.5 Å, TeO₂ at 2.8 Å", "on_the_relaxed_bare_face": "each element's outermost atom lies at a depth of 0.0 Å for O, 0.2 Å for Se and 1.3 Å for Te", "hse06_gap_eV": 3.92, "r2scan_rvv10_gap_without_spin_orbit_coupling_eV": 3.23, "spin_orbit_coupling_included": true, "bare_ionisation_energy_eV": 6.85, "bare_electron_affinity_eV": 2.93}, "film": {"formula": "InGaAs2", "space_group": "P-4m2", "lattice_lengths_A": [4.129, 4.129, 5.929], "face": "(100)", "cells_in_the_ending": 1, "outer_planes_before_relaxing": "InAs, GaAs at 2.1 Å", "on_the_relaxed_bare_face": "each element's outermost atom lies at a depth of 0.0 Å for As, 0.6 Å for In and 2.2 Å for Ga", "note": "The lattice lengths are the unstrained crystal's, and the bare levels the strained film's.", "hse06_gap_eV": 0.56, "r2scan_rvv10_gap_without_spin_orbit_coupling_eV": 0.33, "spin_orbit_coupling_included": true, "bare_ionisation_energy_eV": 4.87, "bare_electron_affinity_eV": 4.31}, "fit": "4 cells of InGaAs₂(100) on 3 of Te₃SeO₈(001), with [01-1] along [1-10], in 93.4 Å² and 240 atoms; the film is strained by +0.1% and −4.7% in the plane and +1.6% along its normal", "values": {"valence_offset_eV": 2.72, "conduction_offset_eV": -0.63, "work_of_separation_J_per_m2": 0.23, "shortest_distance_across_A": 2.25, "interface_dipole_eV": 0.74, "alignment": "straddling (type I), with the lower conduction edge in InGaAs₂ and the higher valence edge in InGaAs₂"}, "standard_errors": {}, "definitions": {"valence_offset_eV": "The film's valence edge less the substrate's.", "conduction_offset_eV": "The film's conduction edge less the substrate's.", "work_of_separation_J_per_m2": "The energy to part the interface into two relaxed slabs, with the film still strained.", "shortest_distance_across_A": "The shortest distance between an atom of the substrate and one of the film.", "interface_dipole_eV": "How far joining raises the film's levels against the substrate's, from where a common vacuum level puts them."}, "search": ["the learned potential PET-MAD, with D3's dispersion, relaxed 32 placings of 2 pairs of endings, and has a work of separation of 0.24 J/m² for this one", "Te₃SeO₈ ends, before relaxing and in one cell of its face, in SeO, O at 0.8 Å, TeO₂ at 1.5 Å, TeO₂ at 2.8 Å", "InGaAs₂ ends, before relaxing and in one cell of its face, in InAs, GaAs at 2.1 Å", "InGaAs₂'s indices are on its ordered cell's axes, and its (100) is the (110) face of its parent zincblende"], "other_endings": ["in the same DFT with InGaAs₂ ending in GaAs, InAs at 2.1 Å, which ranks 0.03 J/m² behind: valence offset +2.52 eV, conduction offset −0.84 eV, dipole +0.79 eV and work of separation 0.20 J/m², with a bare ionisation energy of 5.12 eV for InGaAs₂ and Ga–O nearest across (its joined cell's furthest atom, of O, moved 1.51 Å; less sure, for a rearranged joined cell)"], "bonding": "shortest distance across 2.25 Å (In–O, the film's atom first); contacts within 1.17 times their covalent radii and 0.7 Å of both atoms' shortest: In–O 2.1 per nm² at 2.25–2.41 Å", "structure": {"cell_A": [[-2.445, 6.462, 0.0], [-12.014, -6.462, 0.0], [0.0, 0.0, 60.48]], "symbols": "O Se O Te O O Te O O Te O O O O Te O O Te O O Te O Se O O Se O Te O O Te O O Te O O O O Te O O Te O O Te O Se O O Se O Te O O Te O O Te O O O O Te O O Te O O Te O Se O O Se O Te O O Te O O Te O O O O Te O O Te O O Te O Se O O Se O Te O O Te O O Te O O O O Te O O Te O O Te O Se O O Se O Te O O Te O O Te O O O O Te O O Te O O Te O Se O Ga As In As Ga As In As Ga As In As Ga As In As Ga As In As Ga As In As Ga As In As Ga As In As Ga As In As Ga As In As Ga As In As Ga As In As Ga As In As Ga As In As Ga As In As Ga As In As Ga As In As Ga As In As Ga As In As Ga As In As Ga As In As Ga As In As Ga As In As Ga As In As", "substrate_atoms": 144, "positions_from_the_learned_potential_A": [[-7.84, 0.98, 6.93], [-6.61, 2.13, 7.2], [-7.49, 3.5, 7.76], [-4.06, -0.38, 8.29], [-4.91, 5.04, 8.33], [-5.84, 1.57, 8.61], [-3.92, 3.76, 9.58], [-8.36, 0.81, 9.73], [-5.01, -1.3, 9.84], [-6.82, 1.0, 10.94], [-7.3, 2.85, 10.98], [-4.78, 4.71, 11.15], [-7.95, 0.48, 12.4], [-5.4, 2.31, 12.53], [-5.91, 4.14, 12.61], [-5.28, 0.02, 13.69], [-4.37, 4.36, 13.79], [-8.82, 1.39, 13.96], [-6.88, 3.56, 14.92], [-7.82, 0.09, 15.17], [-3.85, 5.53, 15.22], [-5.25, 1.63, 15.8], [-6.14, 3.0, 16.35], [-4.89, 4.16, 16.6], [-2.83, 5.75, 18.11], [-8.77, 0.44, 18.35], [-4.85, 1.82, 18.9], [-3.87, 4.38, 19.49], [-7.09, 3.36, 19.54], [-3.22, -0.11, 19.78], [-6.1, 2.06, 20.74], [-3.35, 5.55, 20.91], [-4.81, 3.43, 21.01], [-4.19, -0.69, 22.1], [-4.7, 1.14, 22.18], [-6.97, 2.97, 22.3], [-2.95, 5.23, 23.58], [-7.62, 0.68, 23.74], [-8.16, 2.52, 23.74], [-5.04, 4.76, 24.91], [-6.62, 2.76, 24.99], [-1.33, -0.22, 25.15], [-4.24, 2.01, 26.33], [-5.18, -1.41, 26.4], [-6.08, 3.99, 26.36], [-2.62, -0.04, 26.9], [-8.75, 1.14, 27.27], [-8.43, 2.52, 28.2], [-3.02, 0.98, 6.93], [-1.79, 2.13, 7.2], [-2.67, 3.5, 7.76], [-13.7, -0.38, 8.29], [-12.1, -1.42, 8.33], [-1.02, 1.57, 8.61], [-11.11, -2.7, 9.58], [-3.54, 0.81, 9.73], [-2.64, 5.16, 9.84], [-2.0, 1.0, 10.94], [-2.48, 2.85, 10.98], [-11.97, -1.75, 11.15], [-3.13, 0.48, 12.4], [-12.6, -4.15, 12.53], [-13.1, -2.32, 12.61], [-0.46, 0.02, 13.69], [-11.56, -2.11, 13.79], [-4.0, 1.39, 13.96], [-2.06, 3.56, 14.92], [-3.0, 0.09, 15.17], [-11.05, -0.93, 15.22], [-12.44, -4.83, 15.8], [-1.32, 3.0, 16.35], [-12.09, -2.3, 16.6], [-10.02, -0.71, 18.11], [-3.95, 0.44, 18.35], [-12.05, -4.64, 18.9], [-11.06, -2.08, 19.49], [-2.27, 3.36, 19.54], [-12.86, -0.11, 19.78], [-1.28, 2.06, 20.74], [-10.55, -0.91, 20.91], [-12.01, -3.03, 21.01], [-13.83, -0.69, 22.1], [-11.89, -5.32, 22.18], [-2.15, 2.97, 22.3], [-10.15, -1.27, 23.55], [-2.8, 0.6, 23.79], [-3.27, 2.46, 23.77], [-12.27, -1.8, 24.82], [-1.79, 2.64, 25.06], [-10.98, -0.38, 25.13], [-11.35, -4.67, 26.15], [-2.82, 4.9, 26.39], [-13.22, -2.53, 26.4], [-12.31, -0.35, 26.9], [-3.56, 1.24, 27.65], [-2.32, 2.35, 28.14], [-10.22, -5.48, 6.93], [-8.98, -4.33, 7.2], [-9.87, -2.97, 7.76], [-8.88, -0.38, 8.29], [-7.28, -1.42, 8.33], [-10.66, 1.57, 8.61], [-6.29, -2.7, 9.58], [-10.73, -5.66, 9.73], [-9.83, -1.3, 9.84], [-11.64, 1.0, 10.94], [-9.68, -3.61, 10.98], [-7.15, -1.75, 11.15], [-12.77, 0.48, 12.4], [-7.78, -4.15, 12.53], [-8.28, -2.32, 12.61], [-10.1, 0.02, 13.69], [-6.74, -2.11, 13.79], [-11.19, -5.07, 13.96], [-9.25, -2.9, 14.92], [-12.64, 0.09, 15.17], [-6.23, -0.93, 15.22], [-10.07, 1.63, 15.8], [-8.52, -3.46, 16.35], [-7.27, -2.3, 16.6], [-5.2, -0.71, 18.11], [-13.59, 0.44, 18.35], [-9.67, 1.82, 18.9], [-6.24, -2.08, 19.49], [-9.47, -3.1, 19.54], [-8.04, -0.11, 19.78], [-8.47, -4.4, 20.74], [-5.73, -0.91, 20.91], [-7.19, -3.03, 21.01], [-9.01, -0.69, 22.1], [-9.52, 1.14, 22.18], [-9.34, -3.5, 22.3], [-5.32, -1.22, 23.56], [-12.41, 0.57, 23.75], [-10.46, -4.04, 23.76], [-7.48, -1.54, 24.93], [-8.87, -3.73, 24.85], [-6.19, -0.13, 25.09], [-9.13, 2.0, 25.82], [-10.01, -1.7, 26.36], [-8.35, -2.68, 26.38], [-7.19, 0.49, 26.89], [-10.55, -5.29, 27.5], [-9.08, -4.42, 27.5], [-2.27, 5.23, 52.75], [-12.2, -0.26, 53.55], [-11.03, -0.95, 51.26], [-1.27, -0.29, 51.04], [-2.58, 5.46, 48.98], [-12.27, -0.19, 49.05], [-10.99, -0.96, 46.92], [-1.26, -0.29, 46.92], [-2.6, 5.48, 44.82], [-12.3, -0.16, 44.82], [-10.99, -0.96, 42.72], [-1.26, -0.29, 42.72], [-2.6, 5.48, 40.62], [-12.3, -0.16, 40.62], [-10.99, -0.96, 38.53], [-1.26, -0.29, 38.52], [-2.6, 5.48, 36.43], [-12.3, -0.16, 36.43], [-10.98, -0.91, 34.32], [-1.23, -0.28, 34.35], [-2.66, 5.49, 32.19], [-12.37, -0.09, 32.26], [-10.69, -1.06, 30.58], [-1.03, -0.44, 29.96], [-4.67, 2.0, 52.75], [-2.58, 2.97, 53.55], [-1.4, 2.28, 51.26], [-6.11, 2.94, 51.04], [-4.97, 2.23, 48.98], [-2.65, 3.04, 49.05], [-1.37, 2.27, 46.92], [-6.09, 2.94, 46.92], [-4.99, 2.25, 44.82], [-2.68, 3.07, 44.82], [-1.37, 2.27, 42.72], [-6.09, 2.94, 42.72], [-4.99, 2.25, 40.62], [-2.68, 3.07, 40.62], [-1.37, 2.27, 38.53], [-6.09, 2.94, 38.52], [-4.99, 2.25, 36.43], [-2.68, 3.07, 36.43], [-1.34, 2.29, 34.31], [-6.1, 2.93, 34.36], [-4.98, 2.24, 32.28], [-2.68, 3.06, 32.24], [-1.36, 2.11, 30.21], [-5.81, 2.75, 30.06], [-7.06, -1.23, 52.75], [-4.97, -0.26, 53.55], [-3.8, -0.95, 51.26], [-8.5, -0.29, 51.04], [-7.37, -1.0, 48.98], [-5.04, -0.19, 49.05], [-3.76, -0.96, 46.92], [-8.49, -0.29, 46.92], [-7.38, -0.98, 44.82], [-5.07, -0.16, 44.82], [-3.76, -0.96, 42.72], [-8.49, -0.29, 42.72], [-7.38, -0.98, 40.62], [-5.07, -0.16, 40.62], [-3.76, -0.96, 38.53], [-8.49, -0.29, 38.52], [-7.38, -0.98, 36.43], [-5.07, -0.16, 36.43], [-3.74, -0.96, 34.35], [-8.45, -0.3, 34.33], [-7.4, -1.04, 32.21], [-5.07, -0.19, 32.25], [-3.38, -1.24, 30.6], [-8.27, -0.49, 30.0], [-9.45, -4.46, 52.75], [-7.36, -3.49, 53.55], [-8.63, 2.28, 51.26], [-10.89, -3.52, 51.04], [-9.76, -4.23, 48.98], [-7.43, -3.42, 49.05], [-8.6, 2.27, 46.92], [-10.88, -3.52, 46.92], [-9.77, -4.21, 44.82], [-7.46, -3.39, 44.82], [-8.6, 2.27, 42.72], [-10.88, -3.52, 42.72], [-9.77, -4.21, 40.62], [-7.46, -3.39, 40.62], [-8.6, 2.27, 38.53], [-10.88, -3.52, 38.52], [-9.77, -4.21, 36.43], [-7.46, -3.39, 36.43], [-8.63, 2.27, 34.29], [-10.85, -3.48, 34.34], [-9.88, -4.14, 32.14], [-7.49, -3.45, 32.15], [-8.26, 2.08, 30.35], [-10.94, -3.51, 30.0]], "relaxed_positions_A": [[-7.84, 0.98, 6.93], [-6.61, 2.13, 7.2], [-7.49, 3.5, 7.76], [-4.06, -0.38, 8.29], [-4.91, 5.04, 8.33], [-5.84, 1.57, 8.61], [-3.92, 3.76, 9.58], [-8.36, 0.81, 9.73], [-5.01, -1.3, 9.84], [-6.82, 1.0, 10.94], [-7.3, 2.85, 10.98], [-4.78, 4.71, 11.15], [-7.95, 0.48, 12.4], [-5.4, 2.31, 12.53], [-5.91, 4.14, 12.61], [-5.28, 0.02, 13.69], [-4.37, 4.36, 13.79], [-8.82, 1.39, 13.96], [-6.88, 3.56, 14.92], [-7.82, 0.09, 15.17], [-3.85, 5.53, 15.22], [-5.25, 1.63, 15.8], [-6.14, 3.0, 16.35], [-4.89, 4.16, 16.6], [-2.83, 5.75, 18.11], [-8.77, 0.44, 18.35], [-4.85, 1.82, 18.9], [-3.87, 4.38, 19.49], [-7.09, 3.36, 19.54], [-3.22, -0.11, 19.78], [-6.1, 2.06, 20.74], [-3.35, 5.55, 20.91], [-4.81, 3.43, 21.01], [-4.19, -0.69, 22.1], [-4.7, 1.14, 22.18], [-6.97, 2.97, 22.3], [-2.93, 5.22, 23.57], [-7.61, 0.67, 23.72], [-8.15, 2.51, 23.75], [-5.04, 4.77, 24.91], [-6.62, 2.77, 24.97], [-1.31, -0.25, 25.16], [-4.25, 2.0, 26.28], [-5.17, -1.42, 26.36], [-6.07, 3.98, 26.35], [-2.62, -0.04, 26.86], [-8.71, 1.17, 27.26], [-8.32, 2.56, 28.12], [-3.02, 0.98, 6.93], [-1.79, 2.13, 7.2], [-2.67, 3.5, 7.76], [-13.7, -0.38, 8.29], [-12.1, -1.42, 8.33], [-1.02, 1.57, 8.61], [-11.11, -2.7, 9.58], [-3.54, 0.81, 9.73], [-2.64, 5.16, 9.84], [-2.0, 1.0, 10.94], [-2.48, 2.85, 10.98], [-11.97, -1.75, 11.15], [-3.13, 0.48, 12.4], [-12.6, -4.15, 12.53], [-13.1, -2.32, 12.61], [-0.46, 0.02, 13.69], [-11.56, -2.11, 13.79], [-4.0, 1.39, 13.96], [-2.06, 3.56, 14.92], [-3.0, 0.09, 15.17], [-11.05, -0.93, 15.22], [-12.44, -4.83, 15.8], [-1.32, 3.0, 16.35], [-12.09, -2.3, 16.6], [-10.02, -0.71, 18.11], [-3.95, 0.44, 18.35], [-12.05, -4.64, 18.9], [-11.06, -2.08, 19.49], [-2.27, 3.36, 19.54], [-12.86, -0.11, 19.78], [-1.28, 2.06, 20.74], [-10.55, -0.91, 20.91], [-12.01, -3.03, 21.01], [-13.83, -0.69, 22.1], [-11.89, -5.32, 22.18], [-2.15, 2.97, 22.3], [-10.13, -1.26, 23.54], [-2.75, 0.6, 23.75], [-3.23, 2.44, 23.79], [-12.23, -1.82, 24.83], [-1.74, 2.62, 25.04], [-10.98, -0.38, 25.15], [-11.36, -4.6, 26.26], [-2.81, 4.84, 26.34], [-13.2, -2.56, 26.4], [-12.31, -0.32, 26.84], [-3.53, 1.27, 27.61], [-2.28, 2.38, 28.03], [-10.22, -5.48, 6.93], [-8.98, -4.33, 7.2], [-9.87, -2.97, 7.76], [-8.88, -0.38, 8.29], [-7.28, -1.42, 8.33], [-10.66, 1.57, 8.61], [-6.29, -2.7, 9.58], [-10.73, -5.66, 9.73], [-9.83, -1.3, 9.84], [-11.64, 1.0, 10.94], [-9.68, -3.61, 10.98], [-7.15, -1.75, 11.15], [-12.77, 0.48, 12.4], [-7.78, -4.15, 12.53], [-8.28, -2.32, 12.61], [-10.1, 0.02, 13.69], [-6.74, -2.11, 13.79], [-11.19, -5.07, 13.96], [-9.25, -2.9, 14.92], [-12.64, 0.09, 15.17], [-6.23, -0.93, 15.22], [-10.07, 1.63, 15.8], [-8.52, -3.46, 16.35], [-7.27, -2.3, 16.6], [-5.2, -0.71, 18.11], [-13.59, 0.44, 18.35], [-9.67, 1.82, 18.9], [-6.24, -2.08, 19.49], [-9.47, -3.1, 19.54], [-8.04, -0.11, 19.78], [-8.47, -4.4, 20.74], [-5.73, -0.91, 20.91], [-7.19, -3.03, 21.01], [-9.01, -0.69, 22.1], [-9.52, 1.14, 22.18], [-9.34, -3.5, 22.3], [-5.31, -1.23, 23.54], [-12.42, 0.57, 23.75], [-10.45, -4.04, 23.76], [-7.46, -1.55, 24.92], [-8.89, -3.72, 24.85], [-6.17, -0.14, 25.08], [-9.11, 2.01, 25.78], [-9.96, -1.67, 26.36], [-8.32, -2.68, 26.36], [-7.18, 0.48, 26.84], [-10.51, -5.26, 27.56], [-9.01, -4.43, 27.49], [-2.24, 5.27, 52.69], [-12.17, -0.22, 53.49], [-10.99, -0.91, 51.21], [-1.23, -0.25, 50.99], [-2.55, 5.5, 48.92], [-12.24, -0.15, 49.0], [-10.96, -0.92, 46.86], [-1.22, -0.25, 46.86], [-2.56, 5.52, 44.76], [-12.26, -0.12, 44.76], [-10.96, -0.92, 42.67], [-1.22, -0.25, 42.66], [-2.56, 5.52, 40.57], [-12.26, -0.12, 40.57], [-10.96, -0.92, 38.47], [-1.22, -0.25, 38.47], [-2.56, 5.52, 36.37], [-12.26, -0.12, 36.37], [-10.96, -0.87, 34.26], [-1.19, -0.24, 34.28], [-2.62, 5.54, 32.13], [-12.33, -0.04, 32.17], [-10.65, -0.98, 30.49], [-1.0, -0.41, 29.89], [-4.63, 2.04, 52.69], [-2.54, 3.01, 53.49], [-1.37, 2.32, 51.21], [-6.07, 2.98, 50.99], [-4.94, 2.27, 48.92], [-2.62, 3.08, 49.0], [-1.34, 2.31, 46.86], [-6.06, 2.98, 46.86], [-4.96, 2.29, 44.76], [-2.64, 3.11, 44.76], [-1.34, 2.31, 42.67], [-6.06, 2.98, 42.66], [-4.96, 2.29, 40.57], [-2.64, 3.11, 40.57], [-1.34, 2.31, 38.47], [-6.06, 2.98, 38.47], [-4.96, 2.29, 36.37], [-2.64, 3.11, 36.37], [-1.3, 2.33, 34.28], [-6.07, 2.97, 34.29], [-4.93, 2.3, 32.22], [-2.63, 3.11, 32.2], [-1.29, 2.13, 30.21], [-5.74, 2.81, 29.99], [-7.02, -1.19, 52.69], [-4.94, -0.22, 53.49], [-3.76, -0.91, 51.21], [-8.46, -0.25, 50.99], [-7.33, -0.96, 48.92], [-5.01, -0.15, 49.0], [-3.73, -0.92, 46.86], [-8.45, -0.25, 46.86], [-7.35, -0.94, 44.76], [-5.03, -0.12, 44.76], [-3.73, -0.92, 42.67], [-8.45, -0.25, 42.66], [-7.35, -0.94, 40.57], [-5.03, -0.12, 40.57], [-3.73, -0.92, 38.47], [-8.45, -0.25, 38.47], [-7.35, -0.94, 36.37], [-5.03, -0.12, 36.37], [-3.7, -0.92, 34.3], [-8.43, -0.26, 34.27], [-7.35, -0.98, 32.16], [-5.03, -0.13, 32.19], [-3.36, -1.17, 30.53], [-8.22, -0.44, 29.95], [-9.42, -4.42, 52.69], [-7.33, -3.45, 53.49], [-8.6, 2.32, 51.21], [-10.86, -3.48, 50.99], [-9.72, -4.19, 48.92], [-7.4, -3.38, 49.0], [-8.57, 2.31, 46.86], [-10.84, -3.48, 46.86], [-9.74, -4.17, 44.76], [-7.43, -3.35, 44.76], [-8.57, 2.31, 42.67], [-10.84, -3.48, 42.66], [-9.74, -4.17, 40.57], [-7.43, -3.35, 40.57], [-8.57, 2.31, 38.47], [-10.84, -3.48, 38.47], [-9.74, -4.17, 36.37], [-7.43, -3.35, 36.37], [-8.6, 2.31, 34.24], [-10.81, -3.44, 34.26], [-9.83, -4.09, 32.08], [-7.44, -3.4, 32.09], [-8.19, 2.12, 30.33], [-10.89, -3.43, 29.94]], "largest_force_eV_per_A": 0.049}, "notes_on_the_results": {"warnings": ["The joined cell has rearranged, moving an atom of O in Te₃SeO₈ by 1.3 Å, and another search could end elsewhere."]}, "run_times": ["structure search with the learned potential PET-MAD and D3 (240 atoms): 862 s on 16 vCPUs (AMD EPYC).", "r²SCAN+rVV10 potentials and edges of a bulk crystal in our DFT code, 2 runs (4 to 24 atoms): 6 to 10 s each on 16 vCPUs (AMD EPYC).", "HSE06 band edges of a bulk crystal in our DFT code, 2 runs (4 to 24 atoms): 7 to 25 s each on 16 vCPUs (AMD EPYC).", "r²SCAN+rVV10 relaxation of a slab in our DFT code, 6 runs (96 to 240 atoms): 97 to 3,989 s each on 16 vCPUs (AMD EPYC).", "r²SCAN+rVV10 single point of a slab in our DFT code, 5 runs (96 to 240 atoms): 117 to 609 s each on 16 vCPUs (AMD EPYC)."]}